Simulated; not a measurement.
{"formula": "KFePd3O8", "space_group": "Cm", "property": "Bader charges", "method": {"name": "r²SCAN, with Bader's analysis of the density", "program": "our DFT code", "known_error": "In our tests on over 100 crystals, our DFT code's and VASP's mean charges of an element differed by 0.01 e in the median, and by about 0.3 e at most, in perchlorates, where our DFT code's match a calculation with all the electrons."}, "notes": ["Sites are numbered by element in the order of the structure's list, and are given only where an element's atoms differ by 0.05 e or more.", "A Bader charge is not an oxidation state: in a salt it's usually smaller, and in an alloy it also counts how the atoms share the space.", "Our own script averages the atoms' charges, and gives any maximum of the density on a bond between two like atoms of a non-metal or metalloid to those atoms.", "The remaining notes are on the crystal's structure and ground state.", "r²SCAN can choose the wrong magnetic order, or give one to a crystal that really has none."], "caution": "Some of these results are doubtful; see the notes after them.", "structure": {"cell": {"a": 13.875, "b": 3.061, "c": 9.614, "beta": 131.64}, "sites": [["K", "2a", 0, 0, 0], ["Fe", "2a", 0.3352, 0, 0.1847], ["Pd", "2a", 0.1363, 0, 0.4648], ["Pd", "2a", 0.6585, 0, 0.8148], ["Pd", "2a", 0.851, 0, 0.5296], ["O", "2a", 0.0395, 0, 0.7425], ["O", "2a", 0.2837, 0, 0.9216], ["O", "2a", 0.3489, 0, 0.3963], ["O", "2a", 0.3359, 0, 0.6546], ["O", "2a", 0.6566, 0, 0.3469], ["O", "2a", 0.6105, 0, 0.5679], ["O", "2a", 0.7067, 0, 0.0604], ["O", "2a", 0.9489, 0, 0.2571]], "relaxed_in": "r²SCAN", "starting_structure": "a guess, made by putting other elements into another crystal's structure, and relaxing or resizing it with learned potentials"}, "values": {"mean_charges_e": null}, "ground_state": {"method": "r²SCAN", "program": "our DFT code", "energy_above_hull_meV_per_atom": 0, "magnetic_order": "antiferromagnetic"}, "notes_on_the_results": {"notes": ["A run for this analysis departs from the ground state's: the energy differs by over 25 meV per atom and a moment differs by 2.66 μB. So one of the two isn't converged, or they are in different states. For that reason its figures, which follow, don't count as the crystal's values.", "Bader charges, in e, as each element's mean: K +0.88, Fe +1.65, Pd +1.50 and O −0.88.", "Where an element's atoms differ, their charges by site are: O1 −0.84, O2 −0.89, O3 −0.88, O4 −0.86, O5 −0.84, O6 −0.82, O7 −0.95 and O8 −0.94.", "The atoms' regions have mean volumes, in Å³, of: K 18.1, Fe 8.1, Pd 11.0 and O 11.7.", "The remaining notes are on the crystal's structure and ground state.", "The crystal's relaxation moved far from the starting structure.", "Without a U, the gap in r²SCAN of a compound with moments on an open d shell can be several times too narrow."]}, "run_times": {"this_property": ["Our DFT code, r²SCAN single point with Bader charges, with its SCF unconverged (26 atoms, 140 k-points, spin-polarised): 11 min on 16 vCPUs (Intel Xeon).", "Our DFT code, r²SCAN single point with Bader charges (26 atoms, 140 k-points, spin-polarised): 8.2 min on 32 vCPUs (Intel Xeon).", "Together these used 7.2 vCPU-hours."]}}